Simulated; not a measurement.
{"material": "Fm-3m Ac(111) on P6₃mc CdBr₂(0001) [4H polytype]", "family": "metals on semiconductors and insulators", "design": {"substrate": "CdBr2", "film": "Ac", "fit": 1}, "method": "One abrupt interface between two stoichiometric slabs in vacuum, at 0 K, with the film strained to the substrate. Indices are on the axes of each space group's standard setting. Each crystal was relaxed beforehand in r²SCAN+rVV10 in VASP. The learned potential PET-MAD ranked its faces and endings, and with D3 chose the arrangement, and but for magnetic metals and some other magnets set the film's thinning and inner displacements and each slab's far face, which DFT holds as they are. r²SCAN+rVV10 in our DFT code (PAW, 480 eV, dipole correction) relaxed up to 6 Å on each side of the interface, and the same atoms of each slab alone, for up to three pairs of endings. The values are those of the pair with the highest work of separation less the cost of its two cuts, which is the potential's less what the bare slabs gain in DFT. Band edges are those of the unstrained bulk crystals in HSE06, plus any spin–orbit shift from r²SCAN in VASP, lined up by the atoms' potentials in each slab's middle, and followed to the interface along any field there.", "check_against_measurements": {"summary": "The barriers were compared with published measurements on 249 pairs, whatever face was measured and with a pair's two barriers related by its measured gap, and were 0.45 eV off for electrons and 0.53 for holes (root mean square), with the largest misses on wide gaps. Their differences between two substrates under one metal beat predicting none, though for electrons only narrowly without the gaps of over 5 eV, but those between two metals on one substrate didn't: they were 0.44 eV off against 0.38, though 70% of those measured at 0.2 eV or more had the right sign. The works were compared with those of 62 pairs, mostly from liquid drops on ceramics or glass and then raised by 28% (the median by which the solid metals' calculated surface energies exceed their liquids' measured surface tensions), and were 0.76 J/m² too high on average, most of all on nitrides, SiC and diamond, and their differences were worse than predicting none (1.04 against 0.54 J/m²). The dipole is unchecked. Where two metals' barriers were calculated to differ by 0.65 eV or more, the measured difference was typically a third of that, so a ranking of metals is the calculation's, and may not hold in real contacts. The 25 electron barriers that were calculated at 0.6 eV or less, with 1.5 eV or more for holes, were 0.5 eV too low on average. About a fifth of the library was added after this comparison: most of its magnets, ordered alloys and semimetals, every crystal of over 24 atoms, and those with Pr, Nd or a noble gas. Eleven electron barriers with those metals, seven of them Cr's, were then 0.77 eV off, or 0.43 without Cr on BN, which was 2.2 eV too low. Three more were stopped unfinished.", "properties": {"electron barrier": {"bar": "missed, with an error in a change of substrate of 0.63 eV, against a bar of 0.40 and 1.31 for predicting no change", "least_change_taken_as_resolved": "0.65 eV"}, "hole barrier": {"bar": "missed, with an error in a change of substrate of 0.80 eV, against a bar of 0.40 and 1.71 for predicting no change", "least_change_taken_as_resolved": "0.8 eV"}}, "failed": {"a barrier's change between two metals on one substrate": "an error of 0.44 eV, against a bar of 0.40 and 0.38 for predicting no change", "work of separation": "an error in a change of 1.04 J/m², against a bar of 0.45 and 0.54 for predicting no change"}}, "known_limit": "Against measurements of liquid metals on crystals with a gap, this method's works of separation did worse than predicting no change. They are those of ideal, clean faces, and can be many times the measured ones, above all on diamond, SiC and nitrides.", "warnings": ["Nothing tests how far the two crystals would react in time, or whether this interface could be grown. Other faces, endings or oxygen contents can give very different values."], "substrate": {"formula": "CdBr2", "space_group": "P6_3mc", "lattice_lengths_A": [3.99, 3.99, 12.612], "face": "(0001)", "cells_in_the_ending": 1, "outer_planes_before_relaxing": "Br, Cd at 1.6 Å", "on_the_relaxed_bare_face": "each element's outermost atom lies at a depth of 0.0 Å for Br and 1.6 Å for Cd", "hse06_gap_eV": 3.89, "r2scan_rvv10_gap_without_spin_orbit_coupling_eV": 3.42, "spin_orbit_coupling_included": true, "bare_ionisation_energy_eV": 7.82, "bare_electron_affinity_eV": 3.94}, "film": {"formula": "Ac", "space_group": "Fm-3m", "lattice_lengths_A": [5.657, 5.657, 5.657], "face": "(111)", "cells_in_the_ending": 1, "outer_planes_before_relaxing": "Ac, Ac at 3.3 Å", "note": "The lattice lengths are the unstrained crystal's, and the bare levels the strained film's.", "bare_work_function_eV": 3.14}, "fit": "1 cell of Ac(111) on 1 of CdBr₂(0001), with [1-10] along [11-20], in 13.8 Å² and 16 atoms; the film is strained by −0.3% and −0.3% in the plane and +0.2% along its normal", "values": {"electron_barrier_eV": 0.56, "hole_barrier_eV": 3.33, "work_of_separation_J_per_m2": 0.79, "shortest_distance_across_A": 3.28, "interface_dipole_eV": -1.36}, "standard_errors": {}, "definitions": {"electron_barrier_eV": "The substrate's conduction edge less the Fermi level.", "hole_barrier_eV": "The Fermi level less the substrate's valence edge.", "work_of_separation_J_per_m2": "The energy to part the interface into two relaxed slabs, with the film still strained.", "shortest_distance_across_A": "The shortest distance between an atom of the substrate and one of the film.", "interface_dipole_eV": "How far joining raises the film's levels against the substrate's, from where a common vacuum level puts them."}, "search": ["the learned potential PET-MAD, with D3's dispersion, relaxed 32 placings, and has a work of separation of 0.86 J/m² for this one", "CdBr₂ ends, before relaxing and in one cell of its face, in Br, Cd at 1.6 Å", "this CdBr₂ is the 4H polytype, with four planes of anions to a repeat"], "other_endings": [], "bonding": "shortest distance across 3.28 Å (Ac–Br, the film's atom first); contacts within 1.17 times their covalent radii and 0.7 Å of both atoms' shortest: Ac–Br 21.8 per nm² at 3.28–3.29 Å", "structure": {"cell_A": [[3.99, 0.0, 0.0], [-1.995, 3.455, 0.0], [0.0, 0.0, 48.0]], "symbols": "Br Cd Br Br Cd Br Br Cd Br Br Cd Br Ac Ac Ac Ac", "substrate_atoms": 12, "positions_from_the_learned_potential_A": [[0.0, 2.3, 6.92], [2.0, 1.15, 8.48], [2.0, 3.45, 10.04], [2.0, 1.15, 13.18], [-0.0, 2.3, 14.75], [0.0, 0.0, 16.32], [-0.0, 2.3, 19.49], [2.0, 1.15, 21.06], [0.0, 0.0, 22.63], [2.0, 1.13, 25.74], [0.01, 2.28, 27.21], [-1.97, 3.44, 29.11], [0.06, 2.32, 41.08], [0.08, 0.0, 37.98], [2.03, 1.16, 34.77], [0.03, 2.29, 31.69]], "relaxed_positions_A": [[0.0, 2.3, 6.92], [2.0, 1.15, 8.48], [2.0, 3.45, 10.04], [2.0, 1.15, 13.18], [0.0, 2.3, 14.75], [0.0, 0.0, 16.32], [0.0, 2.3, 19.49], [2.0, 1.15, 21.06], [0.0, 0.0, 22.63], [2.01, 1.13, 25.63], [0.02, 2.29, 27.17], [-1.97, 3.45, 29.37], [0.04, 2.31, 41.3], [0.06, -0.01, 38.21], [2.08, 1.12, 34.9], [0.03, 2.3, 31.72]], "largest_force_eV_per_A": 0.019}, "run_times": ["structure search with the learned potential PET-MAD and D3 (16 atoms): 95 s on 16 vCPUs (Intel Xeon).", "r²SCAN+rVV10 potentials and edges of a bulk crystal in our DFT code (6 atoms): 5 s on 16 vCPUs (AMD EPYC).", "HSE06 band edges of a bulk crystal in our DFT code (6 atoms): 9 s on 16 vCPUs (AMD EPYC).", "r²SCAN+rVV10 relaxation of a slab in our DFT code, 2 runs (4 to 16 atoms): 23 to 194 s each on 16 vCPUs (AMD EPYC, Intel Xeon).", "r²SCAN+rVV10 single point of a slab in our DFT code, 2 runs (4 to 16 atoms): 19 to 99 s each on 16 vCPUs (AMD EPYC, Intel Xeon).", "r²SCAN+rVV10 relaxation of a slab in our DFT code (12 atoms): 13 s on 16 vCPUs (AMD EPYC).", "r²SCAN+rVV10 single point of a slab in our DFT code (12 atoms): 12 s on 16 vCPUs (AMD EPYC)."]}